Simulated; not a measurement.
{"formula": "Y11Ni4Ge6", "space_group": "C2/m", "property": "plasma frequency and Fermi velocity", "method": {"name": "r²SCAN", "program": "The DFT code and BoltzTraP2 26.3.1", "known_error": "In our tests on 28 metals, its plasma frequencies missed the measured ones by 13% in the median and were mostly too high, most of all in the magnets Fe and FeSn, at 1.7 and 2.6 times the measured."}, "notes": ["BoltzTraP2 interpolated the bands from 396 irreducible k-points. The sums over the Fermi surface are at 300 K, without spin–orbit coupling. The plasma frequency is Drude's, unscreened. All electrons are taken to have one mean free path λ, which isn't calculated. Correlations that make electrons heavier are left out."], "structure": {"cell": {"a": 17.553, "b": 4.177, "c": 13.446, "beta": 105.9}, "sites": [["Y", "2a", 0, 0, 0], ["Y", "4i", 0.0945, 0, 0.2853], ["Y", "4i", 0.1402, 0, 0.8498], ["Y", "4i", 0.215, 0, 0.6014], ["Y", "4i", 0.3396, 0, 0.9074], ["Y", "4i", 0.4512, 0, 0.3755], ["Ni", "4i", 0.0593, 0, 0.4761], ["Ni", "4i", 0.2483, 0, 0.0497], ["Ge", "4i", 0.2625, 0, 0.2365], ["Ge", "4i", 0.3693, 0, 0.5498], ["Ge", "4i", 0.489, 0, 0.1507]], "relaxed_in": "r²SCAN", "starting_structure": "a guess, made by putting other elements into another crystal's structure, and relaxing or resizing it with learned potentials"}, "values": {"plasma_frequency_eV": 1.54, "rms_fermi_velocity_1e5_m_per_s": 1.87, "resistivity_times_mean_free_path_1e-16_ohm_m2": 42.0, "lowest_plasma_frequency_eV": 1.07, "highest_plasma_frequency_eV": 2.14, "resistivity_times_mean_free_path_along_best_axis_1e-16_ohm_m2": 22.7, "resistivity_times_mean_free_path_along_worst_axis_1e-16_ohm_m2": 84.3}, "ground_state": {"method": "r²SCAN", "program": "dft", "energy_above_hull_meV_per_atom": 2, "magnetic_order": "none"}, "notes_on_the_results": {"notes": ["The plasma frequency is 2.14 eV along b, 1.20 at 6° from [101] and 1.07 at 21° from c, with a root mean square of 1.54. On their own k-mesh, these sums have 0.59 states per eV and atom at the Fermi level.", "The resistivity times λ is 22.7 × 10⁻¹⁶ Ω m² along b, 64.4 at 9° from [101] and 84.3 at 7° from [10−1], with a harmonic mean of 42.0."]}, "run_times": {"this_property": ["r²SCAN single point with band energies, 5 runs (21 atoms, 120 k-points): from 27 s (bands at 60 k-points) to 75 s (bands at 320 k-points) on 16 vCPUs (AMD EPYC), summing to 4.8 min.", "BoltzTraP2, band interpolation and Boltzmann transport, 3 runs (21 atoms, 12 bands): from 3 s (60 irreducible k-points) to 4 s (396 irreducible k-points) on 4 vCPUs (AMD EPYC), summing to 10 s.", "Together these used 77 vCPU-minutes."]}}